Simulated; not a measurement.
{"film": "amorphous In–Ga–Zn oxide (In:Ga:Zn = 3:2:1)", "defect": "one added F", "series": "Added F atoms in amorphous In–Ga–Zn oxide (In:Ga:Zn = 3:2:1), from site to site", "method": "Plane-wave PAW DFT in our DFT code, at the one k-point (¼, ¼, ¼) and at the film's own fixed lattice. r²SCAN found the structures, with the middle of a smooth cutoff at 330 eV in the searches and then at 540 eV. HSE06, DD-PBE0 and HISS are single points at those structures, at 510 eV. DD-PBE0 has 1/ε∞ = 0.267 of exact exchange, by the film's calculated ε∞, and HISS is a double range-separated hybrid. An even number of electrons was relaxed without spin, and then tested for a lower magnetic state in r²SCAN, but not in the hybrids. \"HSE06, relaxed\" is no single point, but has each structure converged again in HSE06. At each charge DFT relaxed starting structures about the site. Where a first round of those gave a form of the wanted sort, with an even number of electrons, a learned potential proposed more. The lowest form of that sort was taken, which needn't be the lowest in the cell. Where hops were searched, it then settled, step by step, into any lower minimum that it reaches with its charge kept, either over less than 0.2 eV or, if that minimum is no hop away, by a way no higher than its lowest hop. The film wasn't annealed about it. Only the ion F⁻ was searched, between the film's atoms or in the place of an O that it pushes out. The first starts lay within about 3.5 Å of the chosen O, and were followed wherever they relaxed to. A hop moves the defect by over 1.5 Å, or changes which anions are bonded to each other. It keeps its charge all the way, and in r²SCAN has a barrier back of at least 0.15 eV. Ways on which the charge leaves for a band weren't aimed at, and don't count. A move of under 2.5 Å counts only if the ion both loses a metal and gains one. Changing places with an O was hardly searched. A hop may only cross the void that it's in, and leaving that can take several times as much, so the lowest doesn't show how mobile it is. A hop's barrier is r²SCAN's highest saddle over the start, with no zero-point energy or correction for images. Where it has several, those within 0.1 eV of that one were tested too, and some lower ones, as where its prefactor is large. Its rate adds the waiting time over any of them that lengthens the wait by a quarter or more in some method. An untested one may still be the slowest. A rate is along that one way, and counts no time in any minimum but the start. A hop's end may fall further. A single hop may be undone, so these aren't the activation energies of diffusion. Climbing-image nudged elastic bands (NEBs) ran towards the likeliest neighbouring minima. A saddle was sought at each hump, and any that converged was relaxed down both sides, until saddles, or NEBs with no hump, joined the two ends, or a few rounds had run. The lowest hops found are given, with each sort of end in turn. Rates are from harmonic transition-state theory with quantum modes and no thermal expansion, times Skodje and Truhlar's tunnelling factor for a parabolic barrier. A prefactor is one saddle's rate divided by exp(−barrier/kT), so it includes the zero-point energy, which the barrier leaves out. Every method's rate has r²SCAN's prefactor, in which any other mode within 15 cm⁻¹ of zero counts as 15. The modes are the whole cell's, at the lower cutoff. Structures and charges are r²SCAN's. A way that was still unjoined after a few rounds of NEBs was dropped, unless those put it under every joined hop, in which case more were run. In, Ga and Zn count as bonded to O, F or N within 2.65, 2.35 and 2.5 Å, and to Cl within 0.35 more. Two anions are bonded within 2.1 Å, or 2.3 with Cl. A metal's count of O leaves out an added O₂. Its bond to O is broken or made if it passes that length by 0.15 Å on both sides.", "film's_making": "The film is modelled by 8 cubic, periodic and stoichiometric cells of 174 atoms, with no surface and no hydrogen of their own. A learned potential cooled each from a melt, at 10 K/ps from 1,900 to 700 K, at no pressure. r²SCAN relaxed the cells to zero pressure, though a cube keeps a shear stress of about 1 GPa, and aged them: it put a vacancy (neutral, and +2) or a proton at each O, or a hydride beside each metal atom, relaxed, undid that and relaxed again, and kept any form that was over 0.04 eV lower with no O–O or metal–metal bond. A wider search can still find lower ones. A sputtered or ALD film isn't made so, and its structure may differ.", "known_errors": "At 14 sites of seven such defects in two compositions, r²SCAN's search was repeated with about twice the starts and paths. Two, of F and Cl in an O's place, found lower starts and hadn't ended. Of the others' 14 lowest barriers, eight stayed within 0.05 eV, and six fell, by 3 to 23%, so a lower hop is often missed. Converged again in cells four times as large, in r²SCAN at the lower cutoff, 13 barriers moved by 0.06 eV (root mean square; 4% of their mean), and one of them by about 20%. Another, which moves 26 atoms, didn't converge there. At the same structures, 94 r²SCAN barriers, none of them O₂'s, differed in VASP by 0.05 eV (root mean square; 4% of their mean), and the oxide ion's by 9%. Against the RPA at the same structures, 131 barriers of F, Cl, N₂ and the oxide ion differed by 8% in r²SCAN, 4% in HSE06, 5% in DD-PBE0 and 14% in HISS (root mean squares, over their mean of 1.3 eV). These defects' prefactors weren't tested, and nor was the harmonic approximation.", "lab_check": "We know of no measured barrier or rate that is surely this defect's, so these values are unchecked.", "cell": {"atoms": "In36 Ga24 Zn12 O102", "side_Å": 13.08, "film's_density_g/cm³": 6.15}, "site": "cell 2, site 82, an O that was chosen at random, apart from its cell's others", "charges": [{"charge": "−1", "start": {"it_is": "a fluoride ion", "its_anions": [{"atom": "F", "its_metals_(and_how_many_O_each_has)": "In at 2.05 Å (5 O), Zn at 2.12 Å (4 O)", "Bader_charge_e": -0.76}]}, "search": "21 relaxations at neighbouring places, 19 NEBs and 29 saddles, some of which may be the same", "hops": [{"hop": "F moves to another place", "its_move_Å": 3.07, "its_metals": {"kept": "Zn", "lost": "In", "gained": "In2"}, "saddles_on_the_way": 2, "film's_change": {"furthest_move": "F by 3.07 Å", "move_over_0.5_Å": "1 F and 2 O", "bonds_broken": "1 In–O and 1 Zn–O", "bonds_made": "2 In–O and 1 Zn–O"}, "saddle": {"its_unstable_mode_moves_most": "F", "its_anions": [{"atom": "F", "its_metals_(and_how_many_O_each_has)": "Zn at 2.04 Å (3 O), In at 2.14 Å (5 O), In at 2.63 Å (5 O)", "Bader_charge_e": -0.8}], "atoms_within_3.5_Å_of_the_moving_F_xyz": "F 0.00 0.00 0.00; Zn -1.39 1.44 -0.39; In 1.25 1.02 1.40; O 1.65 -1.81 -0.09; O -0.32 2.34 0.89; Ga 0.59 -1.96 -1.62; In 0.51 -1.97 1.66; O -0.89 -1.17 -2.24; O -0.18 -0.20 2.75; O -1.09 -2.75 0.55; O -2.99 0.40 -0.38; In -2.74 -1.56 0.16; O 2.28 -0.61 2.38; O -1.47 2.11 -2.17", "imaginary_wavenumber_cm⁻¹": 47}, "end": {"it_is": "a fluoride ion", "its_anions": [{"atom": "F", "its_metals_(and_how_many_O_each_has)": "Zn at 2.07 Å (4 O), In at 2.22 Å (4 O), In at 2.26 Å (4 O)", "Bader_charge_e": -0.81}]}, "end_over_the_start_eV": {"r²SCAN": 0.31, "HSE06": 0.37, "DD-PBE0": 0.36, "HISS": 0.39, "HSE06, relaxed": 0.38}, "barrier_eV": {"r²SCAN": 0.51, "HSE06": 0.43, "DD-PBE0": 0.42, "HISS": 0.37}, "barrier's_range_across_methods": {"eV": 0.14, "percent_of_their_mean": 32}, "zero-point_change_eV": 0.02, "rates": {"100 °C": {"prefactor_THz": 0.64, "log10_of_the_rate_per_second": {"r²SCAN": 5.0, "HSE06": 6.0, "DD-PBE0": 6.2, "HISS": 6.8}, "range_in_decades": 1.9}, "250 °C": {"prefactor_THz": 0.73, "log10_of_the_rate_per_second": {"r²SCAN": 7.0, "HSE06": 7.7, "DD-PBE0": 7.8, "HISS": 8.3}, "range_in_decades": 1.3}, "400 °C": {"prefactor_THz": 0.76, "log10_of_the_rate_per_second": {"r²SCAN": 8.1, "HSE06": 8.7, "DD-PBE0": 8.8, "HISS": 9.1}, "range_in_decades": 1.0}}, "notes": ["At the saddle, relaxing in HSE06 led to another structure, with a move of 0.9 Å, so that has no value.", "In HISS there is little or no barrier back, so the end wouldn't last."]}, {"hop": "F moves to another place", "its_move_Å": 2.23, "its_metals": {"kept": "none", "lost": "InZn", "gained": "InGa"}, "saddles_on_the_way": 1, "film's_change": {"furthest_move": "F by 2.23 Å", "move_over_0.5_Å": "1 F and 4 O", "bonds_broken": "1 In–O and 1 Zn–O", "bonds_made": "4 In–O and 1 Zn–O"}, "saddle": {"its_unstable_mode_moves_most": "F", "its_anions": [{"atom": "F", "its_metals_(and_how_many_O_each_has)": "Zn at 2.24 Å (3 O), Ga at 2.28 Å (4 O), In at 2.31 Å (5 O)", "Bader_charge_e": -0.8}], "atoms_within_3.5_Å_of_the_moving_F_xyz": "F 0.00 0.00 0.00; Zn -1.78 0.76 1.14; Ga 0.00 -2.28 0.16; In -1.64 -0.17 -1.62; O -1.75 -1.77 -0.04; O -2.15 1.52 -0.53; O 0.98 -1.86 1.76; O 1.14 -2.10 -1.38; O 2.35 1.04 -1.25; O -0.70 1.30 2.56; Ga 2.47 -0.70 -1.62; In 0.97 0.12 2.88; O -0.93 1.20 -3.14", "imaginary_wavenumber_cm⁻¹": 43}, "end": {"it_is": "a fluoride ion", "its_anions": [{"atom": "F", "its_metals_(and_how_many_O_each_has)": "Ga at 2.04 Å (5 O), In at 2.20 Å (5 O)", "Bader_charge_e": -0.8}]}, "end_over_the_start_eV": {"r²SCAN": 0.27, "HSE06": 0.33, "DD-PBE0": 0.33, "HISS": 0.4, "HSE06, relaxed": 0.35}, "barrier_eV": {"r²SCAN": 0.56, "HSE06": 0.66, "DD-PBE0": 0.67, "HISS": 0.79, "HSE06, relaxed": 0.68}, "barrier's_range_across_methods": {"eV": 0.23, "percent_of_their_mean": 34}, "zero-point_change_eV": -0.05, "rates": {"100 °C": {"prefactor_THz": 51.0, "log10_of_the_rate_per_second": {"r²SCAN": 6.1, "HSE06": 4.9, "DD-PBE0": 4.7, "HISS": 3.1, "HSE06, relaxed": 4.5}, "range_in_decades": 3.0}, "250 °C": {"prefactor_THz": 44.0, "log10_of_the_rate_per_second": {"r²SCAN": 8.2, "HSE06": 7.3, "DD-PBE0": 7.2, "HISS": 6.0, "HSE06, relaxed": 7.1}, "range_in_decades": 2.2}, "400 °C": {"prefactor_THz": 41.0, "log10_of_the_rate_per_second": {"r²SCAN": 9.4, "HSE06": 8.7, "DD-PBE0": 8.6, "HISS": 7.7, "HSE06, relaxed": 8.5}, "range_in_decades": 1.7}}}], "barriers_of_the_other_hops_that_were_found,_in_r²SCAN_at_the_lower_cutoff_eV": [0.62]}], "note_on_the_runs": "A run of rough relaxations has up to four, with the time of all and the steps of the longest.", "run_times": ["rough r²SCAN relaxations of a search, in our DFT code, 6 runs (175 atoms): 211 to 1,183 s each on 4 vCPUs (AMD EPYC 9755, Intel Xeon).", "rough r²SCAN bands, with their saddles and descents, in our DFT code, 19 runs (175 atoms): 1,060 to 5,367 s each on 4 vCPUs (AMD EPYC, AMD EPYC 9755, Intel Xeon).", "r²SCAN saddle search and single point, in our DFT code, 2 runs (175 atoms): 373 to 757 s each on 8 vCPUs (AMD EPYC 9755, Intel Xeon).", "single points in HSE06, DD-PBE0, HISS, with the search for lower states, in our DFT code, 4 runs (175 atoms): 43 to 58 s each on one H100.", "HSE06 saddle search and single point, in our DFT code, 2 runs (175 atoms): 51 to 52 s each on one H100.", "r²SCAN relaxation and single point, in our DFT code, 2 runs (175 atoms): 309 to 601 s each on 8 vCPUs (Intel Xeon).", "HSE06 relaxation and single point, in our DFT code, 2 runs (175 atoms): 24 s each on one H100.", "the whole cell's rough r²SCAN force constants, by finite differences, in our DFT code, 4 runs (175 atoms): 226 to 250 s each on one H100.", "single points in r²SCAN, HSE06, DD-PBE0, HISS, with the search for lower states, in our DFT code, 2 runs (175 atoms): 46 to 64 s each on one H100."]}